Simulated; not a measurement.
{"material": "Fd-3m La₂Hf₂O₇(110) on Fm-3m SrO(100)", "family": "junctions of semiconductors and insulators", "design": {"substrate": "SrO", "film": "La2Hf2O7", "fit": 1}, "method": "One abrupt interface between two stoichiometric slabs in vacuum, at 0 K, with the film strained to the substrate. Indices are on the axes of each space group's standard setting. Each crystal was relaxed beforehand in r²SCAN+rVV10 in VASP. The learned potential PET-MAD ranked its faces and endings, and with D3 chose the arrangement, and but for magnetic metals and some other magnets set the film's thinning and inner displacements and each slab's far face, which DFT holds as they are. r²SCAN+rVV10 in our DFT code (PAW, 480 eV, dipole correction) relaxed up to 6 Å on each side of the interface, and the same atoms of each slab alone, for up to three pairs of endings. The values are those of the pair with the highest work of separation less the cost of its two cuts, which is the potential's less what the bare slabs gain in DFT. Band edges are those of the unstrained bulk crystals in HSE06, plus any spin–orbit shift from r²SCAN in VASP, lined up by the atoms' potentials in each slab's middle, and followed to the interface along any field there.", "check_against_measurements": {"summary": "The valence offsets were compared with published measurements on 103 pairs, whatever face was measured, and the conduction offsets on 40, many of them derived from measured gaps. They were 0.91 and 0.93 eV off (root mean square). Half of the valence offsets were within 0.38 eV, but 19 missed by over 1 eV, and the worst by 3.9 eV. Sorted afterwards, those with a face that is said to be made neutral by a partly filled plane, or with a warning of a field, did no better than predicting no change, and those with a gap of over 6 eV were about 1.2 eV off. The work and the dipole are unchecked. About a fifth of the library was added after this comparison: most of its magnets, ordered alloys and semimetals, every crystal of over 24 atoms, and those with Pr, Nd or a noble gas.", "properties": {"valence offset": {"bar": "missed, with a mean error in a change of 0.92 eV, against a bar of 0.35 and 1.76 for predicting no change", "least_change_taken_as_resolved": "0.95 eV"}, "conduction offset": {"bar": "missed, with a mean error in a change of 0.70 eV, against a bar of 0.35 and 1.42 for predicting no change", "least_change_taken_as_resolved": "0.95 eV"}}}, "known_limit": "Our DFT code often warns that a k-mesh, which is shifted off Γ, lacks the crystal's symmetry. For 107 bulk crystals with that warning, the HSE06 gaps were within 0.1 eV of VASP's. Its effect on the slabs is untested.", "warnings": ["Nothing tests how far the two crystals would react in time, or whether this interface could be grown. Other faces, endings or oxygen contents can give very different values."], "caution": "Some of these results are doubtful; see the notes after them.", "substrate": {"formula": "SrO", "space_group": "Fm-3m", "lattice_lengths_A": [5.149, 5.149, 5.149], "face": "(100)", "cells_in_the_ending": 1, "outer_planes_before_relaxing": "SrO, SrO at 2.6 Å", "on_the_relaxed_bare_face": "each element's outermost atom lies at a depth of 0.0 Å for Sr and 0.1 Å for O", "hse06_gap_eV": 4.77, "r2scan_rvv10_gap_without_spin_orbit_coupling_eV": 3.75, "spin_orbit_coupling_included": true, "bare_ionisation_energy_eV": 4.81, "bare_electron_affinity_eV": 0.04}, "film": {"formula": "La2Hf2O7", "space_group": "Fd-3m", "lattice_lengths_A": [10.736, 10.736, 10.736], "face": "(110)", "cells_in_the_ending": 1, "outer_planes_before_relaxing": "O₂, LaHf at 0.3 Å, O₂ at 0.7 Å, La₂Hf₂O₆ at 2.2 Å (the cut goes through a plane of O₄, and leaves it partly filled, with O₂)", "on_the_relaxed_bare_face": "each element's outermost atom lies at a depth of 0.0 Å for O, 0.2 Å for La and 0.4 Å for Hf", "note": "The lattice lengths are the unstrained crystal's, and the bare levels the strained film's.", "hse06_gap_eV": 5.9, "r2scan_rvv10_gap_without_spin_orbit_coupling_eV": 4.76, "spin_orbit_coupling_included": true, "bare_ionisation_energy_eV": 6.68, "bare_electron_affinity_eV": 0.78}, "fit": "1 cell of La₂Hf₂O₇(110) on 6 of SrO(100), with [1-10] along [011], in 79.5 Å² and 194 atoms; the film is strained by +1.7% and −4.1% in the plane and +0.9% along its normal", "values": {"valence_offset_eV": -0.78, "conduction_offset_eV": 0.35, "work_of_separation_J_per_m2": 1.14, "shortest_distance_across_A": 2.09, "interface_dipole_eV": 1.09, "alignment": "straddling (type I), with the lower conduction edge in SrO and the higher valence edge in SrO"}, "standard_errors": {}, "definitions": {"valence_offset_eV": "The film's valence edge less the substrate's.", "conduction_offset_eV": "The film's conduction edge less the substrate's.", "work_of_separation_J_per_m2": "The energy to part the interface into two relaxed slabs, with the film still strained.", "shortest_distance_across_A": "The shortest distance between an atom of the substrate and one of the film.", "interface_dipole_eV": "How far joining raises the film's levels against the substrate's, from where a common vacuum level puts them."}, "search": ["the learned potential PET-MAD, with D3's dispersion, relaxed 32 placings, and has a work of separation of 1.12 J/m² for this one", "SrO ends, before relaxing and in one cell of its face, in SrO, SrO at 2.6 Å", "La₂Hf₂O₇ ends, before relaxing and in one cell of its face, in O₂, LaHf at 0.3 Å, O₂ at 0.7 Å, La₂Hf₂O₆ at 2.2 Å (the cut goes through a plane of O₄, and leaves it partly filled, with O₂)"], "other_endings": [], "bonding": "shortest distance across 2.09 Å (Hf–O, the film's atom first); contacts within 1.17 times their covalent radii and 0.7 Å of both atoms' shortest: Hf–O 1.3 per nm² at 2.09 Å, La–O 1.3 per nm² at 2.33 Å, O–Sr 5.0 per nm² at 2.38–2.68 Å", "structure": {"cell_A": [[7.282, 0.0, 0.0], [0.0, 10.922, 0.0], [0.0, 0.0, 50.4]], "symbols": "Sr O Sr O Sr O Sr O Sr O Sr O Sr O Sr O Sr O Sr O Sr O Sr O Sr O Sr O Sr O Sr O Sr O Sr O Sr O Sr O Sr O Sr O Sr O Sr O Sr O Sr O Sr O Sr O Sr O Sr O Sr O Sr O Sr O Sr O Sr O Sr O Sr O Sr O Sr O Sr O Sr O Sr O O O La Hf O O La La Hf Hf O O O O O O O O O O La La Hf Hf O O O O La La Hf Hf O O O O O O O O O O La La Hf Hf O O O O La La Hf Hf O O O O O O O O O O La La Hf Hf O O O O La La Hf Hf O O O O O O O O O O La La Hf Hf O O O O La La Hf Hf O O O O O O O O La Hf O O", "substrate_atoms": 84, "positions_from_the_learned_potential_A": [[7.28, 0.0, 6.66], [1.82, 1.82, 6.73], [1.82, 1.82, 9.21], [7.28, 0.0, 9.21], [0.0, 0.0, 11.79], [1.82, 1.82, 11.79], [1.82, 1.82, 14.36], [0.0, 0.0, 14.36], [0.0, 0.0, 16.94], [1.82, 1.82, 16.94], [1.82, 1.81, 19.54], [0.02, 0.02, 19.56], [0.04, 10.75, 22.16], [1.83, 1.82, 22.34], [7.28, 3.64, 6.66], [1.82, 5.46, 6.73], [1.82, 5.46, 9.21], [7.28, 3.64, 9.21], [-0.0, 3.64, 11.79], [1.82, 5.46, 11.79], [1.82, 5.46, 14.36], [-0.0, 3.64, 14.36], [-0.0, 3.64, 16.94], [1.82, 5.46, 16.94], [1.82, 5.49, 19.47], [0.01, 3.6, 19.5], [7.28, 3.81, 22.03], [1.82, 5.52, 21.9], [7.28, 7.28, 6.66], [1.82, 9.1, 6.73], [1.82, 9.1, 9.21], [7.28, 7.28, 9.21], [-0.0, 7.28, 11.79], [1.82, 9.1, 11.79], [1.82, 9.1, 14.36], [-0.0, 7.28, 14.36], [-0.0, 7.28, 16.94], [1.82, 9.1, 16.94], [1.82, 9.09, 19.5], [7.27, 7.29, 19.5], [0.01, 7.27, 22.12], [1.82, 9.05, 21.95], [3.64, 0.0, 6.66], [5.46, 1.82, 6.73], [5.46, 1.82, 9.21], [3.64, 0.0, 9.21], [3.64, -0.0, 11.79], [5.46, 1.82, 11.79], [5.46, 1.82, 14.36], [3.64, -0.0, 14.36], [3.64, -0.0, 16.94], [5.46, 1.82, 16.94], [5.46, 1.8, 19.56], [3.63, 0.02, 19.56], [3.6, 10.75, 22.16], [5.47, 1.77, 22.18], [3.64, 3.64, 6.66], [5.46, 5.46, 6.73], [5.46, 5.46, 9.21], [3.64, 3.64, 9.21], [3.64, 3.64, 11.79], [5.46, 5.46, 11.79], [5.46, 5.46, 14.36], [3.64, 3.64, 14.36], [3.64, 3.64, 16.94], [5.46, 5.46, 16.94], [5.46, 5.49, 19.48], [3.64, 3.6, 19.49], [3.65, 3.81, 22.04], [5.46, 5.52, 21.93], [3.64, 7.28, 6.66], [5.46, 9.1, 6.73], [5.46, 9.1, 9.21], [3.64, 7.28, 9.21], [3.64, 7.28, 11.79], [5.46, 9.1, 11.79], [5.46, 9.1, 14.36], [3.64, 7.28, 14.36], [3.64, 7.28, 16.94], [5.46, 9.1, 16.94], [5.46, 9.1, 19.52], [3.65, 7.29, 19.5], [3.64, 7.27, 22.13], [5.46, 9.09, 22.0], [0.15, 3.19, 43.74], [3.5, 3.19, 43.74], [5.46, 1.71, 43.54], [1.82, 2.08, 43.34], [3.25, 0.57, 43.07], [0.4, 0.57, 43.07], [3.69, 4.62, 41.73], [7.24, 4.63, 41.75], [3.56, 10.14, 41.58], [0.09, 10.14, 41.58], [5.47, 2.93, 41.66], [1.82, 5.85, 41.61], [1.83, 9.15, 41.8], [5.47, 10.2, 42.18], [1.82, 2.79, 41.54], [5.46, 6.21, 41.63], [3.39, 0.51, 40.08], [3.93, 8.69, 40.1], [7.0, 8.69, 40.1], [0.26, 0.51, 40.08], [1.82, 7.29, 39.84], [5.47, 2.04, 39.59], [1.82, 1.89, 39.67], [5.46, 7.28, 39.83], [0.33, 3.22, 39.33], [6.95, 5.94, 39.34], [3.98, 5.94, 39.34], [3.32, 3.22, 39.33], [0.0, 10.05, 37.81], [3.64, 10.06, 37.81], [0.0, 4.59, 37.81], [3.65, 4.6, 37.81], [1.82, 8.65, 37.81], [5.46, 0.53, 37.81], [5.46, 3.67, 37.8], [1.82, 5.52, 37.81], [5.46, 8.18, 37.81], [1.82, 1.0, 37.81], [6.96, 5.94, 36.24], [0.33, 3.25, 36.24], [3.32, 3.25, 36.24], [3.97, 5.94, 36.23], [5.47, 1.86, 35.89], [1.82, 7.32, 35.89], [5.46, 7.33, 35.89], [1.83, 1.86, 35.89], [3.97, 8.71, 35.55], [3.32, 0.48, 35.55], [0.33, 0.48, 35.55], [6.96, 8.71, 35.55], [3.64, 4.59, 33.98], [0.0, 4.6, 33.98], [3.64, 10.06, 33.98], [0.0, 10.06, 33.98], [5.47, 3.19, 33.98], [1.82, 5.99, 33.98], [1.82, 9.13, 33.98], [5.47, 0.06, 33.98], [1.82, 2.72, 33.98], [5.46, 6.46, 33.98], [3.32, 0.48, 32.41], [3.97, 8.71, 32.41], [6.96, 8.71, 32.41], [0.33, 0.48, 32.41], [1.82, 7.32, 32.07], [5.47, 1.86, 32.06], [1.82, 1.86, 32.06], [5.47, 7.32, 32.07], [0.33, 3.25, 31.72], [6.96, 5.94, 31.72], [3.97, 5.94, 31.72], [3.32, 3.24, 31.72], [7.26, 9.96, 30.17], [3.67, 9.96, 30.17], [0.02, 4.65, 30.17], [3.63, 4.65, 30.17], [1.82, 8.61, 30.1], [5.46, 0.48, 30.2], [5.47, 3.7, 30.18], [1.83, 5.52, 30.19], [5.47, 8.17, 30.12], [1.82, 0.95, 30.13], [6.97, 5.96, 28.62], [0.35, 3.24, 28.65], [3.31, 3.24, 28.65], [3.96, 5.96, 28.61], [5.46, 2.03, 28.45], [1.83, 7.33, 28.02], [5.47, 7.25, 28.06], [1.82, 1.89, 28.27], [3.94, 8.68, 27.8], [3.42, 0.53, 27.83], [0.23, 0.53, 27.83], [6.99, 8.68, 27.79], [3.65, 4.55, 26.36], [7.28, 4.55, 26.36], [3.57, 10.14, 26.36], [0.09, 10.14, 26.36], [5.47, 3.0, 26.45], [1.82, 5.89, 26.28], [1.83, 9.15, 26.12], [5.47, 10.2, 25.76], [1.83, 2.67, 26.4], [5.46, 6.18, 26.32], [3.26, 0.46, 24.73], [0.39, 0.45, 24.72], [5.46, 1.7, 24.51], [1.82, 1.99, 24.41], [0.14, 3.23, 24.34], [3.51, 3.23, 24.35]], "relaxed_positions_A": [[7.28, 0.0, 6.66], [1.82, 1.82, 6.73], [1.82, 1.82, 9.21], [7.28, 0.0, 9.21], [0.0, 0.0, 11.79], [1.82, 1.82, 11.79], [1.82, 1.82, 14.36], [0.0, 0.0, 14.36], [0.0, 0.0, 16.94], [1.82, 1.82, 16.94], [1.82, 1.81, 19.53], [0.02, 0.02, 19.56], [0.04, 10.75, 22.15], [1.82, 1.82, 22.34], [7.28, 3.64, 6.66], [1.82, 5.46, 6.73], [1.82, 5.46, 9.21], [7.28, 3.64, 9.21], [0.0, 3.64, 11.79], [1.82, 5.46, 11.79], [1.82, 5.46, 14.36], [0.0, 3.64, 14.36], [0.0, 3.64, 16.94], [1.82, 5.46, 16.94], [1.82, 5.48, 19.47], [0.01, 3.6, 19.5], [7.28, 3.8, 22.03], [1.82, 5.52, 21.9], [7.28, 7.28, 6.66], [1.82, 9.1, 6.73], [1.82, 9.1, 9.21], [7.28, 7.28, 9.21], [0.0, 7.28, 11.79], [1.82, 9.1, 11.79], [1.82, 9.1, 14.36], [0.0, 7.28, 14.36], [0.0, 7.28, 16.94], [1.82, 9.1, 16.94], [1.82, 9.08, 19.49], [7.27, 7.28, 19.51], [0.0, 7.27, 22.1], [1.82, 9.05, 21.93], [3.64, 0.0, 6.66], [5.46, 1.82, 6.73], [5.46, 1.82, 9.21], [3.64, 0.0, 9.21], [3.64, 0.0, 11.79], [5.46, 1.82, 11.79], [5.46, 1.82, 14.36], [3.64, 0.0, 14.36], [3.64, 0.0, 16.94], [5.46, 1.82, 16.94], [5.46, 1.8, 19.55], [3.63, 0.02, 19.56], [3.6, 10.75, 22.15], [5.46, 1.76, 22.18], [3.64, 3.64, 6.66], [5.46, 5.46, 6.73], [5.46, 5.46, 9.21], [3.64, 3.64, 9.21], [3.64, 3.64, 11.79], [5.46, 5.46, 11.79], [5.46, 5.46, 14.36], [3.64, 3.64, 14.36], [3.64, 3.64, 16.94], [5.46, 5.46, 16.94], [5.46, 5.48, 19.47], [3.64, 3.6, 19.5], [3.65, 3.8, 22.03], [5.46, 5.51, 21.92], [3.64, 7.28, 6.66], [5.46, 9.1, 6.73], [5.46, 9.1, 9.21], [3.64, 7.28, 9.21], [3.64, 7.28, 11.79], [5.46, 9.1, 11.79], [5.46, 9.1, 14.36], [3.64, 7.28, 14.36], [3.64, 7.28, 16.94], [5.46, 9.1, 16.94], [5.46, 9.1, 19.51], [3.65, 7.28, 19.51], [3.64, 7.27, 22.1], [5.46, 9.09, 21.98], [0.15, 3.2, 43.76], [3.5, 3.2, 43.76], [5.46, 1.72, 43.56], [1.82, 2.09, 43.36], [3.25, 0.58, 43.08], [0.4, 0.58, 43.08], [3.68, 4.63, 41.74], [7.24, 4.64, 41.76], [3.56, 10.15, 41.6], [0.09, 10.15, 41.6], [5.46, 2.94, 41.67], [1.82, 5.86, 41.63], [1.83, 9.16, 41.81], [5.47, 10.21, 42.2], [1.82, 2.8, 41.55], [5.46, 6.22, 41.64], [3.39, 0.52, 40.09], [3.93, 8.7, 40.12], [7.0, 8.7, 40.12], [0.26, 0.52, 40.09], [1.82, 7.3, 39.86], [5.47, 2.05, 39.6], [1.82, 1.9, 39.68], [5.46, 7.29, 39.85], [0.33, 3.23, 39.34], [6.95, 5.95, 39.36], [3.98, 5.95, 39.36], [3.32, 3.23, 39.34], [0.0, 10.06, 37.82], [3.64, 10.07, 37.82], [0.0, 4.6, 37.82], [3.64, 4.61, 37.82], [1.82, 8.66, 37.82], [5.46, 0.54, 37.82], [5.46, 3.68, 37.82], [1.82, 5.53, 37.83], [5.46, 8.2, 37.82], [1.82, 1.01, 37.82], [6.96, 5.95, 36.25], [0.33, 3.26, 36.25], [3.32, 3.26, 36.25], [3.97, 5.95, 36.25], [5.46, 1.87, 35.91], [1.82, 7.34, 35.91], [5.46, 7.34, 35.91], [1.82, 1.87, 35.91], [3.97, 8.72, 35.56], [3.32, 0.49, 35.57], [0.33, 0.49, 35.56], [6.96, 8.72, 35.56], [3.64, 4.6, 33.99], [0.0, 4.61, 33.99], [3.64, 10.07, 33.99], [0.0, 10.07, 33.99], [5.47, 3.2, 33.99], [1.82, 6.01, 33.99], [1.82, 9.14, 33.99], [5.46, 0.07, 34.0], [1.82, 2.73, 33.99], [5.46, 6.47, 33.99], [3.32, 0.49, 32.42], [3.97, 8.72, 32.42], [6.96, 8.72, 32.42], [0.33, 0.49, 32.42], [1.82, 7.34, 32.08], [5.46, 1.87, 32.08], [1.82, 1.88, 32.08], [5.47, 7.33, 32.08], [0.33, 3.26, 31.74], [6.96, 5.95, 31.74], [3.97, 5.95, 31.74], [3.32, 3.25, 31.73], [7.26, 9.97, 30.17], [3.66, 9.98, 30.17], [0.02, 4.66, 30.18], [3.63, 4.66, 30.18], [1.82, 8.61, 30.12], [5.46, 0.49, 30.2], [5.46, 3.72, 30.19], [1.82, 5.54, 30.19], [5.46, 8.17, 30.13], [1.82, 0.96, 30.13], [6.96, 5.97, 28.62], [0.35, 3.25, 28.66], [3.3, 3.25, 28.66], [3.97, 5.97, 28.62], [5.46, 2.05, 28.46], [1.82, 7.32, 28.06], [5.46, 7.26, 28.07], [1.82, 1.91, 28.27], [3.93, 8.7, 27.83], [3.43, 0.54, 27.83], [0.22, 0.54, 27.83], [6.99, 8.7, 27.83], [3.65, 4.55, 26.34], [7.28, 4.55, 26.34], [3.57, 10.14, 26.37], [0.08, 10.14, 26.37], [5.46, 3.01, 26.44], [1.82, 5.9, 26.29], [1.82, 9.17, 26.15], [5.46, 10.18, 25.76], [1.82, 2.68, 26.4], [5.46, 6.22, 26.32], [3.26, 0.46, 24.73], [0.39, 0.46, 24.73], [5.46, 1.69, 24.52], [1.82, 1.99, 24.42], [0.14, 3.24, 24.34], [3.5, 3.24, 24.34]], "largest_force_eV_per_A": 0.013}, "notes_on_the_results": {"warnings": ["La₂Hf₂O₇'s bare levels, and so the dipole, are those of its partly filled plane, and may be far from a real surface's. So may the line-up, where the crystals hardly bond."]}, "run_times": ["structure search with the learned potential PET-MAD and D3 (194 atoms): 341 s on 16 vCPUs (AMD EPYC).", "r²SCAN+rVV10 potentials and edges of a bulk crystal in our DFT code, 2 runs (2 to 22 atoms): 6 to 9 s each on 16 vCPUs (AMD EPYC, Intel Xeon).", "HSE06 band edges of a bulk crystal in our DFT code (2 atoms): 6 s on 16 vCPUs (Intel Xeon).", "HSE06 band edges of a bulk crystal in our DFT code (22 atoms): 20 s on 60 vCPUs (AMD EPYC).", "r²SCAN+rVV10 relaxation of a slab in our DFT code, 3 runs (84 to 194 atoms): 48 to 518 s each on 16 vCPUs (Intel Xeon).", "r²SCAN+rVV10 single point of a slab in our DFT code, 3 runs (84 to 194 atoms): 36 to 466 s each on 16 vCPUs (AMD EPYC, Intel Xeon)."]}